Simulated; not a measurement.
{"formula": "La10Os2Br15", "space_group": "P-1", "property": "Bader charges", "method": {"name": "r²SCAN+rVV10, with Bader's analysis of the density", "program": "our DFT code", "known_error": "In our tests on over 100 crystals, our DFT code's and VASP's mean charges of an element differed by 0.01 e in the median, and by about 0.3 e at most, in perchlorates, where our DFT code's match a calculation with all the electrons."}, "notes": ["Sites are numbered by element in the order of the structure's list, and are given only where an element's atoms differ by 0.05 e or more.", "A Bader charge is not an oxidation state: in a salt it's usually smaller, and in an alloy it also counts how the atoms share the space.", "Our own script averages the atoms' charges, and gives any maximum of the density on a bond between two like atoms of a non-metal or metalloid to those atoms.", "The values leave out spin–orbit coupling.", "The remaining notes are on the crystal's structure and ground state.", "r²SCAN+rVV10 can choose the wrong magnetic order, or give one to a crystal that really has none."], "caution": "The crystal's structure or ground state is in some doubt; see the notes after the results.", "values": {"mean_charges_e": {"La": 1.6, "Os": -2.43, "Br": -0.74}, "charges_of_unlike_sites_e": {"La1": 1.68, "La2": 1.53, "La3": 1.6, "La4": 1.61, "La5": 1.58, "Br1": -0.79, "Br2": -0.76, "Br3": -0.74, "Br4": -0.73, "Br5": -0.75, "Br6": -0.73, "Br7": -0.73, "Br8": -0.73}, "mean_basin_volumes_Å3": {"La": 23.8, "Os": 36.6, "Br": 41.5}}, "structure": {"cell": {"a": 9.605, "b": 10.7, "c": 11.176, "alpha": 90.32, "beta": 114.1, "gamma": 111.61}, "sites": [["La", "2i", 0.1805, 0.5806, 0.7212], ["La", "2i", 0.2498, 0.9093, 0.946], ["La", "2i", 0.328, 0.2538, 0.1832], ["La", "2i", 0.4036, 0.9517, 0.6608], ["La", "2i", 0.4725, 0.2975, 0.8945], ["Os", "2i", 0.4643, 0.8227, 0.8808], ["Br", "1a", 0, 0, 0], ["Br", "2i", 0.077, 0.3561, 0.2276], ["Br", "2i", 0.1086, 0.6991, 0.4691], ["Br", "2i", 0.1638, 0.0554, 0.6997], ["Br", "2i", 0.242, 0.4118, 0.9488], ["Br", "2i", 0.2991, 0.767, 0.1943], ["Br", "2i", 0.3562, 0.1109, 0.4172], ["Br", "2i", 0.3986, 0.4672, 0.6578]], "relaxed_in": "r²SCAN+rVV10", "starting_structure": "a guess, made by putting other elements into another crystal's structure, and relaxing or resizing it with learned potentials"}, "ground_state": {"method": "r²SCAN+rVV10", "program": "our DFT code", "energy_above_hull_meV_per_atom": 10, "magnetic_order": "ferromagnetic", "kind_of_order_is_decided_in_this_method": false}, "notes_on_the_results": {"notes": ["The basins leave out 2% of the cell, where the density is under 0.001 electrons per bohr³.", "The remaining notes are on the crystal's structure and ground state.", "The magnetic order is undecided, since the lowest states are too close to rank with confidence.", "In r²SCAN+rVV10, a gap as narrow as this crystal's is often half the real one, or less."]}, "run_times": {"this_property": ["Our DFT code, r²SCAN+rVV10 single point with Bader charges (27 atoms, 48 k-points, spin-polarised): 3.3 min on 16 vCPUs (Intel Xeon)."]}}